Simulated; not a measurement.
{"property": "nucleation of a metal on a surface: a small cluster, flat against heaped", "metal": "Zn", "atoms": 4, "substrate": "bare Si(100), with buckled dimers (p(2×2))", "series": ["Zn clusters on bare Si(100), with buckled dimers (p(2×2)), by the number of atoms", "Clusters of 4 atoms on bare Si(100), with buckled dimers (p(2×2)), by the metal", "Clusters of 4 Zn atoms, by the substrate"], "slab": "The slab was cut from the bulk crystal, with 7 atomic layers and an H-capped back. The lowest 2 layers and their H are held. Its cell has 72 atoms. The p(2×2) buckling stands in for the real face's closely related c(4×2).", "method": "Plane-wave PAW DFT, with a dipole correction, a 2×2 k-mesh shifted off Γ and 0.03 eV of Gaussian smearing, from which the energies are extrapolated to none. r²SCAN+rVV10 (cutoff 510 eV) chose the structures. PBEsol (510 eV) and rev-vdW-DF2 (510 eV) relaxed those again wherever they give a value, with no wider search. All are on r²SCAN+rVV10's lattice. HSE06+D3(BJ) (510 eV) gives single points on r²SCAN+rVV10's structures. In the DFT code each final energy had a search for lower electronic states with collinear spins, which doesn't try every magnetic order. There is no spin–orbit, zero-point or thermal term, and no vibrations were calculated. The free atom is in each method's lowest state, which needn't be the real atom's.", "search": "The learned potentials PET-MAD-S v1.6.0 and PET-OMat-S v1.0.0 (with D3) and a third one relaxed 450 random, grown and altered starts, and any that split or came within 4.3 Å of its periodic image was dropped. r²SCAN+rVV10 at 450 eV on a 1×1 k-mesh shifted off Γ began to relax 20 of their low structures, and went on with 8, of which 3 had the full settings. A potential also chose some of the relaxations' steps, but every structure here ends on DFT's own forces (at most 0.06 eV/Å, or 0.08 in the other relaxed methods).", "definitions": "A cluster is heaped if an atom sits on top of others, or stands over 1.2 Å above one and clearly further from the slab, so an upright one counts. Any other is called flat, and can be tilted, puckered or even three-dimensional. Either may be a saddle. One under which a bond of the slab has parted counts apart, as reacted. Reactions, alloying and defects weren't searched for. But for their difference, the energies are of the lower of flat and heaped, and a positive binding is a gain.", "known_errors": "This method missed our own marks against measurements. In r²SCAN+rVV10, dimers' binding on metals had a median error of 47% (0.09 eV; always guessing the measured median gives 34%), too strong in 6 of 14, with the right sign in 10 of 11 changes over 0.1 eV. Lone atoms' binding, nearly all on metals, had a median error of 26% (0.53 eV; always guessing the measured median gives 15%), too strong in 21 of 26, with the right sign in 48 of 62 changes over 0.1 eV. Whether the flat cluster of six is the lower gave the observed wetting in 50 of 59 pairs, and wrongly said 'wets' in 9 and 'does not wet' in 0, while guessing that metals alone are wetted gets 50. No nitride, silica or passivated face was among these. A search of twice the effort from another seed, on 25 random pairs of this sort, ended over 0.1 eV lower for 8 of 129 structures and as much higher for 1 (by at most 1.2 eV, or 11% of that one's binding against free atoms). It found 6 forms that the first hadn't, and missed 3. With a denser mesh (and a metal one layer thicker) or a wider sheet, the binding per atom of 12 clusters of four against free atoms moved by at most 0.09 eV (2%). Heaped less flat moved by at most 0.11 eV (10% of its mean size), but for one case whose new search missed the lowest heap, by 2.0 eV.", "doubts": ["Some of these results are doubtful; see the notes after them."], "energies_eV": {"heaped less flat, for the whole cluster (positive if flat is lower)": {"r²SCAN+rVV10": 0.77, "PBEsol": 0.47, "rev-vdW-DF2": 0.28, "HSE06+D3(BJ)": 0.82}, "binding per atom, against lone adatoms": {"r²SCAN+rVV10": 0.17, "PBEsol": 0.11, "rev-vdW-DF2": 0.04, "HSE06+D3(BJ)": 0.22}, "binding of the last atom, against a lone adatom": {"r²SCAN+rVV10": 0.32, "PBEsol": 0.24, "rev-vdW-DF2": 0.15}, "energy per atom over the bulk metal": {"r²SCAN+rVV10": 0.01, "PBEsol": 0.09, "rev-vdW-DF2": -0.01}, "binding per atom, against free atoms": {"r²SCAN+rVV10": 1.68, "PBEsol": 1.49, "rev-vdW-DF2": 1.12, "HSE06+D3(BJ)": 1.53}, "binding against two clusters, of 2 and 2 atoms": {"r²SCAN+rVV10": -0.1, "PBEsol": 0.09, "rev-vdW-DF2": 0.14, "HSE06+D3(BJ)": 0.23}}, "agreement_on_the_sign": {"heaped less flat, for the whole cluster (positive if flat is lower)": "all 4 methods agree", "binding per atom, against lone adatoms": "too close to tell, as a value is within 0.04 eV of zero"}, "structures_in_r²SCAN+rVV10": {"surface_cell_ang": [[10.87, 0.0], [0.0, 10.87]], "flat": {"shape": "planar", "raised_atoms": 0, "distances_between_neighbours_ang": [2.44, 2.48, 2.61, 2.85], "each_atom's_nearest_in_the_slab_ang": ["Si 2.45, Si 2.56, Si 2.70", "Si 2.52", "Si 2.42, Si 2.72, Si 2.75", "Si 2.44, Si 2.80"], "heights_over_the_clean_slab's_highest_atom_but_H_ang": [0.92, 1.07, 0.95, 1.04], "largest_move_of_a_slab_atom_but_H_ang": 0.72, "bader_charge_e": 0.78, "atoms'_Hirshfeld_moments_muB": [0.0, 0.0, 0.0, 0.0], "moment_of_the_cell_muB": 0.0, "highest_filled_and_lowest_empty_level_on_the_mesh_from_the_vacuum_eV": [-4.6, -4.08], "binding_within_the_cluster_lifted_off_and_frozen_eV": 0.46, "binding_of_that_frozen_cluster_to_the_slab_eV": 6.26, "distance_to_its_periodic_image_ang": 6.4, "atoms_from_its_middle_ang": ["Zn -1.89 -0.32 -0.07", "Zn 0.93 0.07 0.07", "Zn -0.30 -2.23 -0.04", "Zn 1.26 2.48 0.04"], "nearest_slab_atoms_ang": ["Si -0.40 -4.40 -1.10", "Si 1.24 4.64 -1.10", "Si -4.07 -0.70 -1.14", "Si 2.13 -1.72 -1.23", "Si -1.44 1.90 -1.26", "Si -2.46 0.22 -2.65", "Si 0.46 -2.71 -2.61", "Si 0.29 2.97 -2.54", "Si 3.14 0.05 -2.45"]}, "heaped": {"shape": "planar", "raised_atoms": 1, "distances_between_neighbours_ang": [2.39, 2.47, 2.51], "each_atom's_nearest_in_the_slab_ang": ["Si 2.43", "Si 3.33", "Si 2.42, Si 2.44", "Si 2.49, Si 2.53, Si 2.79"], "heights_over_the_clean_slab's_highest_atom_but_H_ang": [1.1, 2.56, 1.26, 1.08], "largest_move_of_a_slab_atom_but_H_ang": 0.6, "bader_charge_e": 0.6, "atoms'_Hirshfeld_moments_muB": [0.0, 0.0, 0.0, 0.0], "moment_of_the_cell_muB": 0.0, "highest_filled_and_lowest_empty_level_on_the_mesh_from_the_vacuum_eV": [-4.54, -4.25], "binding_within_the_cluster_lifted_off_and_frozen_eV": 0.2, "binding_of_that_frozen_cluster_to_the_slab_eV": 5.76, "distance_to_its_periodic_image_ang": 7.0, "atoms_from_its_middle_ang": ["Zn 1.92 -2.67 -0.40", "Zn -0.70 0.79 1.05", "Zn -2.06 2.41 -0.24", "Zn 0.84 -0.53 -0.42"], "nearest_slab_atoms_ang": ["Si -0.39 3.33 -1.74", "Si 2.31 -4.71 -1.64", "Si -2.98 0.73 -1.74", "Si 1.27 1.58 -1.67", "Si -1.29 -0.98 -1.71", "Si 0.38 -0.07 -3.14", "Si -2.09 2.43 -3.13", "Si 3.24 -3.01 -3.05"]}}, "states_in_HSE06+D3(BJ)": {"flat": {"moment_of_the_cell_muB": 0.0, "highest_filled_and_lowest_empty_level_on_the_mesh_from_the_vacuum_eV": [-4.64, -3.82]}, "heaped": {"moment_of_the_cell_muB": 0.0, "highest_filled_and_lowest_empty_level_on_the_mesh_from_the_vacuum_eV": [-4.53, -3.99]}, "clean slab": {"band_edges_from_the_vacuum_on_a_2x2_mesh_through_Gamma_eV": [-5.52, -4.79]}, "D3's_part_of_heaped_less_flat_which_can_jump_with_coordination_eV": 0.22}, "lone_adatom": {"binding_against_the_free_atom_eV": {"r²SCAN+rVV10": 1.51, "PBEsol": 1.39, "rev-vdW-DF2": 1.07, "HSE06+D3(BJ)": 1.31}, "in_r²SCAN+rVV10": {"each_atom's_nearest_in_the_slab_ang": ["Si 2.38, Si 2.44"], "heights_over_the_clean_slab's_highest_atom_but_H_ang": [1.2], "largest_move_of_a_slab_atom_but_H_ang": 0.47, "bader_charge_e": 0.23, "atoms'_Hirshfeld_moments_muB": [0.0], "moment_of_the_cell_muB": 0.0, "highest_filled_and_lowest_empty_level_on_the_mesh_from_the_vacuum_eV": [-4.99, -4.51]}}, "free_atom's_unpaired_electrons": {"r²SCAN+rVV10": 0.0, "PBEsol": 0.0, "rev-vdW-DF2": 0.0, "HSE06+D3(BJ)": 0.0}, "bulk_metal_cohesive_energy_eV": {"r²SCAN+rVV10": 1.69, "PBEsol": 1.58, "rev-vdW-DF2": 1.1}, "clean_slab_in_r²SCAN+rVV10": {"band_edges_from_the_vacuum_on_a_2x2_mesh_through_Gamma_eV": [-5.36, -4.98]}, "other_runs": "Those of the lone adatom, the clean slab and the other references are in this pair's record of two atoms, and each smaller cluster's in its own.", "notes_on_the_results": {"doubts": ["Under the flat cluster of 3, a slab atom over 4.5 Å away moved by 0.5 Å, so its energy may include a change of the surface itself.", "The program questioned the state or energy of the lone adatom in HSE06+D3(BJ) (dispersion_reference_change), the flat cluster in HSE06+D3(BJ) (dispersion_reference_change), the heaped cluster in HSE06+D3(BJ) (dispersion_reference_change) and the clean slab in HSE06+D3(BJ) (dispersion_reference_change)."]}, "run_times": ["relaxations with a learned potential, and not DFT, 5 runs (76 atoms): 1 to 15 s each on one shared H100.", "search for a cluster's structures on the learned potential PET-MAD-S v1.6.0 (76 atoms): 646 s on 8 vCPUs (AMD EPYC).", "search for a cluster's structures on the learned potential PET-OMat-S v1.0.0 (76 atoms): 442 s on 8 vCPUs (AMD EPYC).", "r²SCAN+rVV10 points of a first look at a cluster, in the DFT code, 12 runs (76 atoms): 10 to 16 s each on one H100.", "r²SCAN+rVV10 points of a first look at a cluster (first steps chosen on PET-MAD-S v1.6.0, corrected to them), in the DFT code, 3 runs (76 atoms): 18 to 19 s each on one H100.", "r²SCAN+rVV10 points of a first look at a cluster (first steps chosen on PET-OMat-S v1.0.0, corrected to them), in the DFT code, 5 runs (76 atoms): 16 to 22 s each on one H100.", "r²SCAN+rVV10 points that relax a cluster (first steps chosen on PET-MAD-S v1.6.0, corrected to them), in the DFT code, 2 runs (76 atoms): 15 to 22 s each on one H100.", "r²SCAN+rVV10 points that relax a cluster, in the DFT code, 3 runs (76 atoms): 8 to 11 s each on one H100.", "r²SCAN+rVV10 points that relax a cluster (first steps chosen on PET-OMat-S v1.0.0, corrected to them), in the DFT code, 3 runs (76 atoms): 18 to 50 s each on one H100.", "r²SCAN+rVV10 points that relax a cluster, with the search for lower states (first steps chosen on PET-MAD-S v1.6.0, corrected to them), in the DFT code (76 atoms): 24 s on one H100.", "r²SCAN+rVV10 points that relax a cluster, with the search for lower states, in the DFT code, 2 runs (76 atoms): 15 to 36 s each on one H100.", "PBEsol points that relax a cluster, with the search for lower states, in the DFT code, 2 runs (76 atoms): 13 to 22 s each on one H100.", "rev-vdW-DF2 points that relax a cluster, with the search for lower states, in the DFT code, 2 runs (76 atoms): 19 to 21 s each on one H100.", "HSE06+D3(BJ) single point of a cluster on its slab, with the search for lower states, in the DFT code, 2 runs (76 atoms): 26 to 28 s each on one H100.", "r²SCAN+rVV10 single points of a cluster lifted off its slab, with the search for lower states, in the DFT code, 2 runs (4 atoms): 10 s each on one H100."]}